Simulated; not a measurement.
{"formula": "Gd4Zr3O12", "space_group": "P1", "property": "surface energy and band edges", "of": {"face": "(1 -2 0)", "terminations": ["3 O, with O at 0.21 Å, O at 0.31 Å and O at 0.51 Å beneath it as cut", "O, with O at 0.11 Å, 3 O at 0.30 Å and O at 0.45 Å beneath it as cut"]}, "method": {"name": "r²SCAN on a slab", "program": "dft"}, "notes": ["The cut breaks 8.3 Gd–O (2.24 to 2.68 Å) and 5.9 Zr–O (2.09 to 2.38 Å) bonds per nm², for the two new faces together.", "The slab's two sides differ, so its energy and stress are their means, and any pair of numbers is in the order of the terminations.", "The slab is bare and stoichiometric. A learned potential (PET-OMat, with Tb for Gd) chose its cut.", "The remaining notes are on the crystal's structure and ground state.", "The gap in r²SCAN is typically 20 to 30% too narrow, by our tests.", "r²SCAN can choose the wrong magnetic order, or give one to a crystal that really has none."], "caution": "Some of these results are doubtful; see the notes after them.", "values": {"mean_surface_energy_J_per_m2": null, "ionisation_energy_eV": null, "electron_affinity_eV": null}, "structure": {"cell": {"a": 6.436, "b": 6.451, "c": 6.45, "alpha": 98.64, "beta": 99.85, "gamma": 99.16}, "sites": [["Gd", "1a", 0, 0, 0], ["Gd", "1a", 0.0926, 0.558, 0.254], ["Gd", "1a", 0.5329, 0.3015, 0.1723], ["Gd", "1a", 0.6974, 0.8347, 0.4734], ["Zr", "1a", 0.2514, 0.0898, 0.5564], ["Zr", "1a", 0.3866, 0.6921, 0.8578], ["Zr", "1a", 0.7775, 0.3944, 0.7242], ["O", "1a", 0.0728, 0.6033, 0.895], ["O", "1a", 0.2147, 0.2568, 0.302], ["O", "1a", 0.322, 0.7774, 0.5518], ["O", "1a", 0.3385, 0.0048, 0.9349], ["O", "1a", 0.4441, 0.3763, 0.7714], ["O", "1a", 0.4631, 0.6404, 0.1716], ["O", "1a", 0.5698, 0.1387, 0.4783], ["O", "1a", 0.7074, 0.7452, 0.8079], ["O", "1a", 0.8141, 0.5067, 0.4468], ["O", "1a", 0.8194, 0.2851, 0.0212], ["O", "1a", 0.9794, 0.1396, 0.6794], ["O", "1a", 0.988, 0.8807, 0.3076]], "relaxed_in": "r²SCAN", "starting_structure": "a guess, made by putting other elements into another crystal's structure, and relaxing or resizing it with learned potentials", "slab": {"atoms": 114, "thickness_A": 18.2, "surface_cell": {"a": 6.45, "b": 13.45, "gamma": 76.4}}}, "ground_state": {"method": "r²SCAN", "program": "dft", "energy_above_hull_meV_per_atom": 10, "magnetic_order": "ferrimagnetic"}, "notes_on_the_results": {"notes": ["As cut, the slab has an electric field inside, from a polar cut or from charge that passes between its sides, and it wasn't relaxed. Another termination of this face needn't have one. Such a field tilts a slab's levels, and makes its energy depend on its thickness. So its figures are unreliable, and none is given as a value.", "The remaining notes are on the crystal's structure and ground state.", "The crystal lies 10 meV per atom above another structure of this formula, one built by analogy with a form of Y₄Zr₃O₁₂, in space group P-1.", "Its opposed Gd moments are equal, as in an antiferromagnet, and it counts as ferrimagnetic only because no symmetry relates their sites."], "on_the_method": {"known_error": "None applies, since it gives no value."}}, "run_times": {"this_property": ["The learned potential PET-OMat, first guess at the structure, which DFT may not use (19 atoms): 15 s on 4 vCPUs (Intel Xeon).", "The learned potential PET-OMat, screening and relaxations of candidate slabs, 9 runs: from 8 s (at most 96 atoms) to 5.0 min (at most 96 atoms, 16 faces) on 16 vCPUs, summing to 13 min.", "r²SCAN single point, 15 runs (spin-polarised): from 24 s (19 atoms, 78 k-points) to 23 min (171 atoms, 6 k-points, cell with vacuum) on 16 vCPUs, summing to 82 min.", "r²SCAN single point, 2 runs (171 atoms, 24 k-points, spin-polarised, cell with vacuum): 28 to 37 min each on 32 vCPUs (Intel Xeon).", "r²SCAN relaxation in a fixed cell, 2 runs (4 k-points, spin-polarised, cell with vacuum, 6 steps): 6.5 min (114 atoms) and 10 min (171 atoms) on 16 vCPUs (Intel Xeon).", "r²SCAN single point with band energies, 2 runs (spin-polarised): 17 s (19 atoms, 36 k-points, bands at 1 k-point) and 12 min (171 atoms, 6 k-points, bands at 14 k-points, cell with vacuum) on 16 vCPUs.", "r²SCAN single point with band energies (19 atoms, 3×3×3 k-mesh, bands at 1 k-point, spin-polarised): 47 s on 4 vCPUs (Intel Xeon).", "HSE06 single point with band energies (19 atoms, 3×3×3 k-mesh, bands at 4 k-points, spin-polarised): 81 s on 16 vCPUs (AMD EPYC).", "HSE06 single point (114 atoms, 2 k-points, spin-polarised, cell with vacuum): 5.1 min on 16 vCPUs (AMD EPYC).", "Together these used 70 vCPU-hours.", "These runs were for 5 cuts of its faces together."]}}